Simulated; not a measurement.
{"material": "P4/mmm TiAl(101) on F-43m BeS(110)", "family": "metals on semiconductors and insulators", "design": {"substrate": "BeS", "film": "TiAl", "fit": 1}, "method": "One abrupt interface between two stoichiometric slabs in vacuum, at 0 K, with the film strained to the substrate. Indices are on the axes of each space group's standard setting. Each crystal was relaxed beforehand in r²SCAN+rVV10 in VASP. The learned potential PET-MAD ranked its faces and endings, and with D3 chose the arrangement, and but for magnetic metals and some other magnets set the film's thinning and inner displacements and each slab's far face, which DFT holds as they are. r²SCAN+rVV10 in our DFT code (PAW, 480 eV, dipole correction) relaxed up to 6 Å on each side of the interface, and the same atoms of each slab alone, for up to three pairs of endings. The values are those of the pair with the highest work of separation less the cost of its two cuts, which is the potential's less what the bare slabs gain in DFT. Band edges are those of the unstrained bulk crystals in HSE06, plus any spin–orbit shift from r²SCAN in VASP, lined up by the atoms' potentials in each slab's middle, and followed to the interface along any field there.", "check_against_measurements": {"summary": "The barriers were compared with published measurements on 249 pairs, whatever face was measured and with a pair's two barriers related by its measured gap, and were 0.45 eV off for electrons and 0.53 for holes (root mean square), with the largest misses on wide gaps. Their differences between two substrates under one metal beat predicting none, though for electrons only narrowly without the gaps of over 5 eV, but those between two metals on one substrate didn't: they were 0.44 eV off against 0.38, though 70% of those measured at 0.2 eV or more had the right sign. The works were compared with those of 62 pairs, mostly from liquid drops on ceramics or glass and then raised by 28% (the median by which the solid metals' calculated surface energies exceed their liquids' measured surface tensions), and were 0.76 J/m² too high on average, most of all on nitrides, SiC and diamond, and their differences were worse than predicting none (1.04 against 0.54 J/m²). The dipole is unchecked. Where two metals' barriers were calculated to differ by 0.65 eV or more, the measured difference was typically a third of that, so a ranking of metals is the calculation's, and may not hold in real contacts. The 25 electron barriers that were calculated at 0.6 eV or less, with 1.5 eV or more for holes, were 0.5 eV too low on average. About a fifth of the library was added after this comparison: most of its magnets, ordered alloys and semimetals, every crystal of over 24 atoms, and those with Pr, Nd or a noble gas. Eleven electron barriers with those metals, seven of them Cr's, were then 0.77 eV off, or 0.43 without Cr on BN, which was 2.2 eV too low. Three more were stopped unfinished.", "properties": {"electron barrier": {"bar": "missed, with an error in a change of substrate of 0.63 eV, against a bar of 0.40 and 1.31 for predicting no change", "least_change_taken_as_resolved": "0.65 eV"}, "hole barrier": {"bar": "missed, with an error in a change of substrate of 0.80 eV, against a bar of 0.40 and 1.71 for predicting no change", "least_change_taken_as_resolved": "0.8 eV"}}, "failed": {"a barrier's change between two metals on one substrate": "an error of 0.44 eV, against a bar of 0.40 and 0.38 for predicting no change", "work of separation": "an error in a change of 1.04 J/m², against a bar of 0.45 and 0.54 for predicting no change"}}, "known_limit": "Against measurements of liquid metals on crystals with a gap, this method's works of separation did worse than predicting no change. They are those of ideal, clean faces, and can be many times the measured ones, above all on diamond, SiC and nitrides. Our DFT code often warns that a k-mesh, which is shifted off Γ, lacks the crystal's symmetry. For 107 bulk crystals with that warning, the HSE06 gaps were within 0.1 eV of VASP's. Its effect on the slabs is untested.", "warnings": ["Nothing tests how far the two crystals would react in time, or whether this interface could be grown. Other faces, endings or oxygen contents can give very different values."], "substrate": {"formula": "BeS", "space_group": "F-43m", "lattice_lengths_A": [4.865, 4.865, 4.865], "face": "(110)", "cells_in_the_ending": 1, "outer_planes_before_relaxing": "BeS, BeS at 1.7 Å", "on_the_relaxed_bare_face": "each element's outermost atom lies at a depth of 0.0 Å for S and 0.5 Å for Be", "hse06_gap_eV": 4.08, "r2scan_rvv10_gap_without_spin_orbit_coupling_eV": 3.53, "spin_orbit_coupling_included": false, "bare_ionisation_energy_eV": 7.18, "bare_electron_affinity_eV": 3.1}, "film": {"formula": "TiAl", "space_group": "P4/mmm", "lattice_lengths_A": [2.806, 2.806, 4.061], "face": "(101)", "cells_in_the_ending": 1, "outer_planes_before_relaxing": "TiAl, TiAl at 2.3 Å", "on_the_relaxed_bare_face": "each element's outermost atom lies at a depth of 0.0 Å for Al and 0.1 Å for Ti", "note": "The lattice lengths are the unstrained crystal's, and the bare levels the strained film's.", "bare_work_function_eV": 4.4}, "fit": "6 cells of TiAl(101) on 5 of BeS(110), with [010] along [1-11], in 83.7 Å² and 170 atoms; the film is strained by +0.6% and +0.1% in the plane and +0.0% along its normal", "values": {"electron_barrier_eV": 1.08, "hole_barrier_eV": 3.0, "work_of_separation_J_per_m2": 1.3, "shortest_distance_across_A": 2.42, "interface_dipole_eV": 0.23}, "standard_errors": {}, "definitions": {"electron_barrier_eV": "The substrate's conduction edge less the Fermi level.", "hole_barrier_eV": "The Fermi level less the substrate's valence edge.", "work_of_separation_J_per_m2": "The energy to part the interface into two relaxed slabs, with the film still strained.", "shortest_distance_across_A": "The shortest distance between an atom of the substrate and one of the film.", "interface_dipole_eV": "How far joining raises the film's levels against the substrate's, from where a common vacuum level puts them."}, "search": ["the learned potential PET-MAD, with D3's dispersion, relaxed 32 placings, and has a work of separation of 1.47 J/m² for this one", "BeS ends, before relaxing and in one cell of its face, in BeS, BeS at 1.7 Å", "TiAl ends, before relaxing and in one cell of its face, in TiAl, TiAl at 2.3 Å", "TiAl's (101) is (111) on the fcc-like axes that are often used for it"], "other_endings": [], "bonding": "shortest distance across 2.42 Å (Al–Be, the film's atom first); contacts within 1.17 times their covalent radii and 0.7 Å of both atoms' shortest: Al–Be 3.6 per nm² at 2.42–2.53 Å, Al–S 2.4 per nm² at 2.42–2.43 Å, Ti–Be 8.4 per nm² at 2.49–2.96 Å, Ti–S 9.6 per nm² at 2.56–2.99 Å", "structure": {"cell_A": [[-6.88, 4.865, 0.0], [-3.44, -9.729, 0.0], [0.0, 0.0, 43.2]], "symbols": "Be S Be S Be S Be S Be S Be S Be S Be S Be S Be S Be S Be S Be S Be S Be S Be S Be S Be S Be S Be S Be S Be S Be S Be S Be S Be S Be S Be S Be S Be S Be S Be S Be S Be S Be S Be S Be S Be S Be S Be S Be S Be S Be S Be S Be S Be S Be S Be S Be S Be S Be S Be S Be S Be S Be S Ti Al Ti Al Ti Al Ti Al Ti Al Ti Al Ti Al Ti Al Ti Al Ti Al Ti Al Ti Al Ti Al Ti Al Ti Al Ti Al Ti Al Ti Al Ti Al Ti Al Ti Al Ti Al Ti Al Ti Al Ti Al Ti Al Ti Al Ti Al Ti Al Ti Al", "substrate_atoms": 110, "positions_from_the_learned_potential_A": [[-6.88, -5.2, 7.78], [-5.16, -1.27, 7.29], [-5.16, -2.43, 9.04], [-6.88, -3.64, 9.1], [-6.88, -4.87, 10.82], [-5.16, -1.22, 10.79], [-5.16, -2.43, 12.52], [-6.88, -3.65, 12.52], [-6.88, -4.86, 14.24], [-5.16, -1.22, 14.24], [-5.16, -2.43, 15.96], [-6.88, -3.65, 15.96], [-6.88, -4.86, 17.68], [-5.16, -1.22, 17.68], [-5.16, -2.43, 19.4], [-6.88, -3.65, 19.4], [-6.87, -4.88, 21.05], [-5.14, -1.18, 21.12], [-5.12, -2.41, 22.78], [-6.83, -3.58, 22.7], [-6.71, -4.59, 24.43], [-5.14, -1.25, 24.63], [-6.88, -0.34, 7.78], [-5.16, 3.59, 7.29], [-5.16, 2.43, 9.04], [-6.88, 1.22, 9.1], [-6.88, -0.0, 10.82], [-5.16, 3.64, 10.79], [-5.16, 2.43, 12.52], [-6.88, 1.22, 12.52], [-6.88, -0.0, 14.24], [-5.16, 3.65, 14.24], [-5.16, 2.43, 15.96], [-6.88, 1.22, 15.96], [-6.88, 0.0, 17.68], [-8.6, -6.08, 17.68], [-5.16, 2.43, 19.4], [-6.88, 1.22, 19.4], [-6.87, 0.03, 21.11], [-5.16, 3.64, 21.15], [-5.16, 2.45, 22.86], [-6.88, 1.21, 22.91], [-7.06, -0.07, 24.6], [-8.45, -5.78, 24.57], [-3.44, -5.2, 7.78], [-1.72, -1.27, 7.29], [-1.72, -2.43, 9.04], [-3.44, -3.64, 9.1], [-3.44, -4.87, 10.82], [-1.72, -1.22, 10.79], [-1.72, -2.43, 12.52], [-3.44, -3.65, 12.52], [-3.44, -4.86, 14.24], [-1.72, -1.22, 14.24], [-1.72, -2.43, 15.96], [-3.44, -3.65, 15.96], [-3.44, -4.86, 17.68], [-1.72, -1.22, 17.68], [-1.72, -2.43, 19.4], [-3.44, -3.65, 19.4], [-3.44, -4.85, 21.1], [-1.73, -1.23, 21.14], [-1.71, -2.45, 22.83], [-3.42, -3.64, 22.87], [-3.4, -4.99, 24.48], [-1.67, -1.29, 24.63], [-3.44, -0.34, 7.78], [-5.16, -6.14, 7.29], [-5.16, -7.3, 9.04], [-3.44, 1.22, 9.1], [-3.44, -0.0, 10.82], [-5.16, -6.09, 10.79], [-5.16, -7.3, 12.52], [-3.44, 1.22, 12.52], [-3.44, -0.0, 14.24], [-5.16, -6.08, 14.24], [-5.16, -7.3, 15.96], [-3.44, 1.22, 15.96], [-3.44, -0.0, 17.68], [-5.16, -6.08, 17.68], [-5.16, -7.3, 19.4], [-3.44, 1.22, 19.4], [-3.44, 0.01, 21.09], [-5.16, -6.07, 21.1], [-5.2, -7.32, 22.75], [-3.47, 1.22, 22.87], [-3.45, 0.03, 24.55], [-5.16, -6.09, 24.44], [-6.88, 4.53, 7.78], [-8.6, -1.27, 7.29], [-8.6, -2.43, 9.04], [-3.44, -8.51, 9.1], [-6.88, 4.86, 10.82], [-8.6, -1.22, 10.79], [-8.6, -2.43, 12.52], [-3.44, -8.51, 12.52], [-10.32, -4.86, 14.24], [-8.6, -1.22, 14.24], [-8.6, -2.43, 15.96], [-3.44, -8.51, 15.96], [0.0, 0.0, 17.68], [-8.6, -1.22, 17.68], [-8.6, -2.43, 19.4], [-3.44, -8.51, 19.4], [-0.02, -0.03, 21.06], [-8.6, -1.18, 21.1], [-8.63, -2.52, 22.67], [-3.49, -8.53, 22.74], [-3.43, -9.56, 24.51], [-8.7, -1.52, 24.48], [-6.46, -0.97, 35.79], [-9.03, -2.18, 35.91], [-8.41, -3.72, 33.51], [-8.12, -0.89, 33.54], [-7.48, -2.42, 31.23], [-7.2, 0.42, 31.23], [-6.55, -1.16, 28.94], [-9.15, -2.33, 28.87], [-8.55, -3.88, 26.51], [-8.15, -0.91, 26.76], [-7.03, -6.65, 35.79], [-6.16, 1.88, 35.91], [-5.54, 0.33, 33.51], [-5.25, 3.17, 33.54], [-4.62, 1.64, 31.23], [-7.77, -5.25, 31.23], [-7.17, -6.82, 28.94], [-6.31, 1.7, 28.96], [-5.64, 0.19, 26.71], [-5.44, 2.93, 26.71], [-1.87, -4.22, 35.79], [-4.44, -5.42, 35.91], [-3.82, -6.97, 33.51], [-3.53, -4.13, 33.54], [-2.9, -5.66, 31.23], [-2.61, -2.82, 31.23], [-1.96, -4.34, 28.97], [-4.56, -5.58, 28.92], [-3.91, -7.02, 26.5], [-3.63, -4.22, 26.78], [-9.32, -5.03, 35.79], [-1.58, -1.36, 35.91], [-7.83, 1.95, 33.51], [-0.67, -0.08, 33.54], [-6.91, 3.26, 31.23], [-3.18, -8.5, 31.23], [-9.41, -5.17, 28.92], [-1.69, -1.51, 28.93], [-1.11, -3.0, 26.62], [-0.76, -0.09, 26.8], [-4.16, -2.59, 35.79], [-6.74, -3.8, 35.91], [-6.11, -5.35, 33.51], [-5.83, -2.51, 33.54], [-5.19, -4.04, 31.23], [-4.9, -1.2, 31.23], [-4.28, -2.73, 28.94], [-6.88, -3.97, 28.92], [-6.27, -5.53, 26.68], [-5.97, -2.78, 26.64], [-4.74, -8.27, 35.79], [-3.87, 0.26, 35.91], [-3.25, -1.29, 33.51], [-2.96, 1.55, 33.54], [-2.32, 0.02, 31.23], [-5.48, -6.88, 31.23], [-4.85, -8.37, 28.94], [-3.98, 0.09, 28.95], [-3.38, -1.41, 26.65], [-3.1, 1.36, 26.71]], "relaxed_positions_A": [[-6.88, -5.2, 7.78], [-5.16, -1.27, 7.29], [-5.16, -2.43, 9.04], [-6.88, -3.64, 9.1], [-6.88, -4.87, 10.82], [-5.16, -1.22, 10.79], [-5.16, -2.43, 12.52], [-6.88, -3.65, 12.52], [-6.88, -4.86, 14.24], [-5.16, -1.22, 14.24], [-5.16, -2.43, 15.96], [-6.88, -3.65, 15.96], [-6.88, -4.86, 17.68], [-5.16, -1.22, 17.68], [-5.16, -2.43, 19.4], [-6.88, -3.65, 19.4], [-6.87, -4.88, 21.09], [-5.15, -1.19, 21.12], [-5.12, -2.4, 22.82], [-6.83, -3.58, 22.73], [-6.73, -4.62, 24.46], [-5.14, -1.22, 24.64], [-6.88, -0.34, 7.78], [-5.16, 3.59, 7.29], [-5.16, 2.43, 9.04], [-6.88, 1.22, 9.1], [-6.88, -0.0, 10.82], [-5.16, 3.64, 10.79], [-5.16, 2.43, 12.52], [-6.88, 1.22, 12.52], [-6.88, 0.0, 14.24], [-5.16, 3.65, 14.24], [-5.16, 2.43, 15.96], [-6.88, 1.22, 15.96], [-6.88, 0.0, 17.68], [-8.6, -6.08, 17.68], [-5.16, 2.43, 19.4], [-6.88, 1.22, 19.4], [-6.87, 0.02, 21.13], [-5.16, 3.64, 21.14], [-5.16, 2.45, 22.89], [-6.88, 1.2, 22.89], [-7.06, -0.01, 24.63], [-8.49, -5.8, 24.54], [-3.44, -5.2, 7.78], [-1.72, -1.27, 7.29], [-1.72, -2.43, 9.04], [-3.44, -3.64, 9.1], [-3.44, -4.87, 10.82], [-1.72, -1.22, 10.79], [-1.72, -2.43, 12.52], [-3.44, -3.65, 12.52], [-3.44, -4.86, 14.24], [-1.72, -1.22, 14.24], [-1.72, -2.43, 15.96], [-3.44, -3.65, 15.96], [-3.44, -4.86, 17.68], [-1.72, -1.22, 17.68], [-1.72, -2.43, 19.4], [-3.44, -3.65, 19.4], [-3.44, -4.85, 21.12], [-1.73, -1.23, 21.13], [-1.71, -2.46, 22.85], [-3.43, -3.64, 22.86], [-3.43, -4.96, 24.5], [-1.64, -1.33, 24.64], [-3.44, -0.34, 7.78], [-5.16, -6.14, 7.29], [-5.16, -7.3, 9.04], [-3.44, 1.22, 9.1], [-3.44, -0.0, 10.82], [-5.16, -6.09, 10.79], [-5.16, -7.3, 12.52], [-3.44, 1.22, 12.52], [-3.44, 0.0, 14.24], [-5.16, -6.08, 14.24], [-5.16, -7.3, 15.96], [-3.44, 1.22, 15.96], [-3.44, 0.0, 17.68], [-5.16, -6.08, 17.68], [-5.16, -7.3, 19.4], [-3.44, 1.22, 19.4], [-3.44, 0.01, 21.12], [-5.16, -6.08, 21.1], [-5.2, -7.32, 22.79], [-3.46, 1.21, 22.88], [-3.44, 0.05, 24.6], [-5.16, -6.1, 24.46], [-6.88, 4.53, 7.78], [-8.6, -1.27, 7.29], [-8.6, -2.43, 9.04], [-3.44, -8.51, 9.1], [-6.88, 4.86, 10.82], [-8.6, -1.22, 10.79], [-8.6, -2.43, 12.52], [-3.44, -8.51, 12.52], [-10.32, -4.86, 14.24], [-8.6, -1.22, 14.24], [-8.6, -2.43, 15.96], [-3.44, -8.51, 15.96], [0.0, 0.0, 17.68], [-8.6, -1.22, 17.68], [-8.6, -2.43, 19.4], [-3.44, -8.51, 19.4], [-0.02, -0.03, 21.09], [-8.6, -1.2, 21.1], [-8.62, -2.51, 22.71], [-3.49, -8.53, 22.76], [-3.44, -9.58, 24.53], [-8.71, -1.46, 24.48], [-6.46, -0.97, 35.83], [-9.04, -2.18, 35.95], [-8.41, -3.73, 33.55], [-8.13, -0.89, 33.58], [-7.49, -2.42, 31.27], [-7.2, 0.42, 31.27], [-6.57, -1.16, 28.94], [-9.16, -2.35, 28.9], [-8.51, -3.89, 26.54], [-8.17, -0.93, 26.79], [-7.04, -6.65, 35.83], [-6.17, 1.88, 35.95], [-5.55, 0.33, 33.55], [-5.26, 3.17, 33.58], [-4.62, 1.63, 31.27], [-7.78, -5.26, 31.27], [-7.18, -6.84, 28.96], [-6.3, 1.7, 29.0], [-5.63, 0.19, 26.75], [-5.4, 2.91, 26.71], [-1.88, -4.22, 35.83], [-4.45, -5.42, 35.95], [-3.83, -6.97, 33.55], [-3.54, -4.13, 33.58], [-2.9, -5.66, 31.27], [-2.62, -2.83, 31.27], [-1.96, -4.35, 29.01], [-4.55, -5.59, 28.94], [-3.89, -7.08, 26.51], [-3.6, -4.23, 26.8], [-9.33, -5.03, 35.83], [-1.58, -1.37, 35.95], [-7.84, 1.95, 33.55], [-0.67, -0.08, 33.58], [-6.92, 3.26, 31.27], [-3.19, -8.5, 31.27], [-9.43, -5.19, 28.91], [-1.71, -1.51, 28.95], [-1.09, -3.0, 26.67], [-0.77, -0.09, 26.81], [-4.17, -2.6, 35.83], [-6.74, -3.8, 35.95], [-6.12, -5.35, 33.55], [-5.83, -2.51, 33.58], [-5.2, -4.04, 31.27], [-4.91, -1.2, 31.27], [-4.3, -2.75, 28.96], [-6.88, -3.98, 28.96], [-6.22, -5.51, 26.72], [-5.95, -2.77, 26.68], [-4.74, -8.27, 35.83], [-3.88, 0.25, 35.95], [-3.25, -1.29, 33.55], [-2.97, 1.54, 33.58], [-2.33, 0.01, 31.27], [-5.48, -6.88, 31.27], [-4.85, -8.38, 28.97], [-3.99, 0.09, 28.98], [-3.37, -1.43, 26.65], [-3.09, 1.36, 26.73]], "largest_force_eV_per_A": 0.013}, "run_times": ["structure search with the learned potential PET-MAD and D3 (170 atoms): 286 s on 16 vCPUs (Intel Xeon).", "r²SCAN+rVV10 potentials and edges of a bulk crystal in our DFT code (2 atoms): 4 s on 16 vCPUs (AMD EPYC).", "HSE06 band edges of a bulk crystal in our DFT code (2 atoms): 6 s on 16 vCPUs (AMD EPYC).", "r²SCAN+rVV10 relaxation of a slab in our DFT code, 3 runs (60 to 170 atoms): 48 to 371 s each on 16 vCPUs (AMD EPYC, Intel Xeon).", "r²SCAN+rVV10 single point of a slab in our DFT code, 3 runs (60 to 170 atoms): 46 to 416 s each on 16 vCPUs (Intel Xeon)."]}